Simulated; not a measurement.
{"formula": "Rb3NbF8", "space_group": "P6_3mc", "property": "effective masses", "method": {"name": "r²SCAN without spin–orbit coupling or phonons, as the bare bands' conductivity masses, averaged over each edge's carriers at 300 K", "program": "The DFT code and BoltzTraP2 26.3.1"}, "notes": ["A carrier's mass is the harmonic mean over directions.", "The distance to the next band is the least at one k-point, among the states within 0.1 eV of the edge.", "Values are capped at 50 mₑ. A heavier mass is only rough, and the interpolation's noise can make it far too light.", "Coordinates of k are in the reciprocal axes of the conventional cell.", "The remaining notes are on the crystal's structure and ground state.", "The gap of a halide in r²SCAN is typically 25 to 35% too narrow, by our tests."], "caution": "Some of these results are doubtful; see the notes after them.", "values": {"electron_mass_mₑ": "over 50", "electron_masses_by_direction_mₑ": {"in the ab plane": "over 50", "along c": "over 50"}, "electron_density_of_states_mass_mₑ": 49, "effective_density_of_conduction_states_at_300_K_per_cm3": 8.7e+21, "conduction_bottom_at": "near k = (0, 0, 0.38)", "distance_to_the_next_conduction_band_eV": 0.0, "hole_mass_mₑ": 6.7, "hole_masses_by_direction_mₑ": {"in the ab plane": "over 50", "along c": 2.2}, "hole_density_of_states_mass_mₑ": 12, "effective_density_of_valence_states_at_300_K_per_cm3": 1e+21, "valence_top_at": "Γ", "distance_to_the_next_valence_band_eV": 0.28}, "structure": {"cell": {"a": 8.542, "c": 6.551}, "sites": [["Rb", "6c", 0.1566, 0.8434, 0], ["Nb", "2b", "1/3", "2/3", 0.4961], ["F", "2a", 0, 0, 0.255], ["F", "2b", "1/3", "2/3", 0.7958], ["F", "6c", 0.2056, 0.7944, 0.5707], ["F", "6c", 0.4343, 0.5657, 0.2998]], "relaxed_in": "r²SCAN", "starting_structure": "a guess, made by putting other elements into another crystal's structure, and relaxing or resizing it with learned potentials"}, "ground_state": {"method": "r²SCAN", "program": "dft", "energy_above_hull_meV_per_atom": 0, "magnetic_order": "none"}, "notes_on_the_results": {"notes": ["The conduction band comes within 0.02 eV of its bottom at Γ too.", "Electrons, whose edge lies at a point near k = (0, 0, 0.38): 160 mₑ in the ab plane and 98 along c, with a harmonic mean of 130. Their band comes within 0.02 eV of that edge at Γ, where the gap counts as direct. Their density-of-states mass, with all bands and valleys, is 49.4 mₑ. Two bands meet at the edge, to within 5 meV.", "Holes, whose edge lies at Γ: 21000 mₑ in the ab plane and 2.23 along c, with a harmonic mean of 6.69. Their density-of-states mass, with all bands and valleys, is 11.8 mₑ. At the edge's own wavevector, the next band lies 0.38 eV lower. Among the states within 0.1 eV of the edge, that vertical distance falls to about 0.28 eV."], "on_the_method": {"known_error": "We have no test on bands as narrow as its electrons' and holes', whose masses depend strongly on the functional, and whose real carriers often hop as small polarons."}}, "run_times": {"this_property": ["r²SCAN single point with band energies, 4 runs (24 atoms, 36 k-points): from 15 s (bands at 20 k-points) to 89 s (bands at 320 k-points) on 16 vCPUs, summing to 3.3 min.", "r²SCAN single point with band energies (24 atoms, 36 k-points, bands at 1 k-point): 34 s on 4 vCPUs (Intel Xeon).", "BoltzTraP2, band interpolation and Boltzmann transport (24 atoms, 10 bands, 103 irreducible k-points): 5 s on 4 vCPUs (AMD EPYC).", "Together these used 55 vCPU-minutes."]}}